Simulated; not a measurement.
{"material": "Fm-3m Rb₂S(110) on P-1 Te₃SeO₈(001)", "family": "junctions of semiconductors and insulators", "design": {"substrate": "Te3SeO8", "film": "Rb2S", "fit": 1}, "method": "One abrupt interface between two stoichiometric slabs in vacuum, at 0 K, with the film strained to the substrate. Indices are on the axes of each space group's standard setting. Each crystal was relaxed beforehand in r²SCAN+rVV10 in VASP. The learned potential PET-MAD ranked its faces and endings, and with D3 chose the arrangement, and but for magnetic metals and some other magnets set the film's thinning and inner displacements and each slab's far face, which DFT holds as they are. r²SCAN+rVV10 in our DFT code (PAW, 480 eV, dipole correction) relaxed up to 6 Å on each side of the interface, and the same atoms of each slab alone, for up to three pairs of endings. The values are those of the pair with the highest work of separation less the cost of its two cuts, which is the potential's less what the bare slabs gain in DFT. Band edges are those of the unstrained bulk crystals in HSE06, plus any spin–orbit shift from r²SCAN in VASP, lined up by the atoms' potentials in each slab's middle, and followed to the interface along any field there.", "check_against_measurements": {"summary": "The valence offsets were compared with published measurements on 103 pairs, whatever face was measured, and the conduction offsets on 40, many of them derived from measured gaps. They were 0.91 and 0.93 eV off (root mean square). Half of the valence offsets were within 0.38 eV, but 19 missed by over 1 eV, and the worst by 3.9 eV. Sorted afterwards, those with a face that is said to be made neutral by a partly filled plane, or with a warning of a field, did no better than predicting no change, and those with a gap of over 6 eV were about 1.2 eV off. The work and the dipole are unchecked. About a fifth of the library was added after this comparison: most of its magnets, ordered alloys and semimetals, every crystal of over 24 atoms, and those with Pr, Nd or a noble gas.", "properties": {"valence offset": {"bar": "missed, with a mean error in a change of 0.92 eV, against a bar of 0.35 and 1.76 for predicting no change", "least_change_taken_as_resolved": "0.95 eV"}, "conduction offset": {"bar": "missed, with a mean error in a change of 0.70 eV, against a bar of 0.35 and 1.42 for predicting no change", "least_change_taken_as_resolved": "0.95 eV"}}}, "known_limit": "Our DFT code often warns that a k-mesh, which is shifted off Γ, lacks the crystal's symmetry. For 107 bulk crystals with that warning, the HSE06 gaps were within 0.1 eV of VASP's. Its effect on the slabs is untested.", "warnings": ["Nothing tests how far the two crystals would react in time, or whether this interface could be grown. Other faces, endings or oxygen contents can give very different values."], "caution": "Some of these results are doubtful; see the notes after them.", "substrate": {"formula": "Te3SeO8", "space_group": "P-1", "lattice_lengths_A": [4.82, 6.884, 11.48], "face": "(001)", "cells_in_the_ending": 1, "outer_planes_before_relaxing": "SeO, O at 0.8 Å, TeO₂ at 1.5 Å, TeO₂ at 2.8 Å", "on_the_relaxed_bare_face": "each element's outermost atom lies at a depth of 0.0 Å for O, 0.2 Å for Se and 1.3 Å for Te", "hse06_gap_eV": 3.92, "r2scan_rvv10_gap_without_spin_orbit_coupling_eV": 3.23, "spin_orbit_coupling_included": true, "bare_ionisation_energy_eV": 6.85, "bare_electron_affinity_eV": 2.93}, "film": {"formula": "Rb2S", "space_group": "Fm-3m", "lattice_lengths_A": [7.717, 7.717, 7.717], "face": "(110)", "cells_in_the_ending": 1, "outer_planes_before_relaxing": "Rb₂S, Rb₂S at 2.7 Å", "on_the_relaxed_bare_face": "each element's outermost atom lies at a depth of 0.0 Å for Rb and 0.2 Å for S", "note": "The lattice lengths are the unstrained crystal's, and the bare levels the strained film's.", "hse06_gap_eV": 2.96, "r2scan_rvv10_gap_without_spin_orbit_coupling_eV": 2.27, "spin_orbit_coupling_included": true, "bare_ionisation_energy_eV": 3.99, "bare_electron_affinity_eV": 1.03}, "fit": "3 cells of Rb₂S(110) on 4 of Te₃SeO₈(001), with [1-1-2] along [100], in 124.6 Å² and 255 atoms; the film is strained by +2.0% and −3.3% in the plane and +0.8% along its normal", "values": {"valence_offset_eV": 1.46, "conduction_offset_eV": 0.5, "work_of_separation_J_per_m2": 0.45, "shortest_distance_across_A": 2.22, "interface_dipole_eV": -1.4, "alignment": "staggered (type II), with the lower conduction edge in Te₃SeO₈ and the higher valence edge in Rb₂S"}, "standard_errors": {}, "definitions": {"valence_offset_eV": "The film's valence edge less the substrate's.", "conduction_offset_eV": "The film's conduction edge less the substrate's.", "work_of_separation_J_per_m2": "The energy to part the interface into two relaxed slabs, with the film still strained.", "shortest_distance_across_A": "The shortest distance between an atom of the substrate and one of the film.", "interface_dipole_eV": "How far joining raises the film's levels against the substrate's, from where a common vacuum level puts them."}, "search": ["the learned potential PET-MAD, with D3's dispersion, relaxed 32 placings, and has a work of separation of 0.52 J/m² for this one", "Te₃SeO₈ ends, before relaxing and in one cell of its face, in SeO, O at 0.8 Å, TeO₂ at 1.5 Å, TeO₂ at 2.8 Å", "Rb₂S ends, before relaxing and in one cell of its face, in Rb₂S, Rb₂S at 2.7 Å"], "other_endings": [], "bonding": "shortest distance across 2.22 Å (S–Se, the film's atom first); contacts within 1.17 times their covalent radii and 0.7 Å of both atoms' shortest: S–Se 0.8 per nm² at 2.22 Å, Rb–O 10.4 per nm² at 2.83–3.30 Å, Rb–Se 2.4 per nm² at 3.30–3.49 Å, Rb–Te 1.6 per nm² at 3.50–3.52 Å", "structure": {"cell_A": [[-9.64, 0.0, 0.0], [0.071, -12.923, 0.0], [0.0, 0.0, 53.76]], "symbols": "O Se O Te O O Te O O Te O O O O Te O O Te O O Te O Se O O Se O Te O O Te O O Te O O O O Te O O Te O O Te O Se O O Se O Te O O Te O O Te O O O O Te O O Te O O Te O Se O O Se O Te O O Te O O Te O O O O Te O O Te O O Te O Se O O Se O Te O O Te O O Te O O O O Te O O Te O O Te O Se O O Se O Te O O Te O O Te O O O O Te O O Te O O Te O Se O O Se O Te O O Te O O Te O O O O Te O O Te O O Te O Se O O Se O Te O O Te O O Te O O O O Te O O Te O O Te O Se O Rb Rb S Rb Rb S Rb Rb S Rb Rb S Rb Rb S Rb Rb S Rb Rb S Rb Rb S Rb Rb S Rb Rb S Rb Rb S Rb Rb S Rb Rb S Rb Rb S Rb Rb S Rb Rb S Rb Rb S Rb Rb S Rb Rb S Rb Rb S Rb Rb S", "substrate_atoms": 192, "positions_from_the_learned_potential_A": [[-5.4, -5.48, 7.01], [-4.16, -4.33, 7.28], [-5.05, -2.97, 7.84], [-4.06, -0.38, 8.37], [-2.46, -1.42, 8.41], [-3.39, -4.89, 8.68], [-1.47, -2.7, 9.66], [-5.91, -5.66, 9.8], [-5.01, -1.3, 9.92], [-4.37, -5.46, 11.01], [-4.86, -3.61, 11.06], [-2.33, -1.75, 11.23], [-5.5, -5.98, 12.48], [-2.96, -4.15, 12.6], [-3.46, -2.32, 12.68], [-2.84, -6.44, 13.77], [-1.92, -2.11, 13.87], [-6.37, -5.07, 14.04], [-4.43, -2.9, 15.0], [-5.38, -6.37, 15.24], [-1.41, -0.93, 15.3], [-2.8, -4.83, 15.88], [-3.7, -3.46, 16.43], [-2.45, -2.3, 16.67], [-0.38, -0.71, 18.18], [-6.33, -6.02, 18.43], [-2.41, -4.64, 18.98], [-1.42, -2.08, 19.56], [-4.65, -3.1, 19.61], [-3.22, -0.11, 19.86], [-3.65, -4.4, 20.82], [-0.91, -0.91, 20.99], [-2.37, -3.03, 21.09], [-4.19, -0.69, 22.17], [-2.25, -5.32, 22.25], [-4.52, -3.5, 22.38], [-0.55, -1.2, 23.67], [-4.97, -5.85, 23.7], [-5.61, -4.07, 23.86], [-2.64, -1.78, 25.07], [-4.1, -3.88, 25.17], [-1.43, -0.29, 25.21], [-1.98, -4.29, 26.88], [-5.32, -1.65, 26.32], [-3.7, -2.61, 26.57], [-2.7, -0.03, 27.11], [-5.99, -5.32, 27.46], [-5.13, -3.92, 27.95], [-2.95, -11.94, 7.01], [-1.72, -10.79, 7.28], [-2.6, -9.43, 7.84], [-1.61, -6.84, 8.37], [-0.02, -7.88, 8.41], [-0.95, -11.35, 8.68], [-8.67, -9.16, 9.66], [-3.47, -12.12, 9.8], [-2.57, -7.76, 9.92], [-1.92, -11.92, 11.01], [-2.41, -10.07, 11.06], [-9.53, -8.21, 11.23], [-3.06, -12.44, 12.48], [-0.51, -10.61, 12.6], [-1.02, -8.78, 12.68], [-0.39, -12.91, 13.77], [-9.12, -8.57, 13.87], [-3.93, -11.53, 14.04], [-1.99, -9.36, 15.0], [-2.93, -12.83, 15.24], [-8.6, -7.39, 15.3], [-0.35, -11.29, 15.88], [-1.25, -9.92, 16.43], [-0.0, -8.76, 16.67], [-7.58, -7.17, 18.18], [-3.88, -12.48, 18.43], [0.04, -11.11, 18.98], [-8.62, -8.54, 19.56], [-2.2, -9.57, 19.61], [-0.77, -6.57, 19.86], [-1.21, -10.87, 20.82], [-8.1, -7.37, 20.99], [-9.56, -9.49, 21.09], [-1.74, -7.16, 22.17], [-9.44, -11.79, 22.25], [-2.08, -9.96, 22.38], [-7.61, -7.63, 23.71], [-2.76, -12.39, 23.82], [-3.21, -10.5, 23.84], [-0.12, -8.36, 24.73], [-1.7, -10.37, 25.02], [-8.67, -6.83, 25.34], [-8.8, -11.37, 25.87], [-2.75, -8.21, 26.32], [-1.02, -9.01, 26.34], [-0.33, -7.16, 26.91], [-3.71, -11.68, 27.57], [-2.66, -10.57, 28.28], [-0.58, -5.48, 7.01], [-8.98, -4.33, 7.28], [-0.23, -2.97, 7.84], [-8.88, -0.38, 8.37], [-7.28, -1.42, 8.41], [-8.21, -4.89, 8.68], [-6.29, -2.7, 9.66], [-1.09, -5.66, 9.8], [-0.19, -1.3, 9.92], [-9.19, -5.46, 11.01], [-0.04, -3.61, 11.06], [-7.15, -1.75, 11.23], [-0.68, -5.98, 12.48], [-7.78, -4.15, 12.6], [-8.28, -2.32, 12.68], [-7.66, -6.44, 13.77], [-6.74, -2.11, 13.87], [-1.55, -5.07, 14.04], [-9.25, -2.9, 15.0], [-0.56, -6.37, 15.24], [-6.23, -0.93, 15.3], [-7.62, -4.83, 15.88], [-8.52, -3.46, 16.43], [-7.27, -2.3, 16.67], [-5.2, -0.71, 18.18], [-1.51, -6.02, 18.43], [-7.23, -4.64, 18.98], [-6.24, -2.08, 19.56], [-9.47, -3.1, 19.61], [-8.04, -0.11, 19.86], [-8.47, -4.4, 20.82], [-5.73, -0.91, 20.99], [-7.19, -3.03, 21.09], [-9.01, -0.69, 22.17], [-7.07, -5.32, 22.25], [-9.34, -3.5, 22.38], [-5.31, -1.24, 23.65], [-0.49, -5.88, 23.89], [-0.91, -4.03, 23.75], [-7.6, -1.63, 24.83], [-9.11, -3.83, 25.1], [-6.23, -0.3, 25.13], [-6.59, -4.9, 25.94], [-0.33, -1.5, 26.57], [-8.42, -2.58, 26.38], [-7.37, -0.21, 27.19], [-1.1, -4.67, 28.29], [-9.19, -4.03, 27.99], [-7.77, -11.94, 7.01], [-6.54, -10.79, 7.28], [-7.42, -9.43, 7.84], [-6.43, -6.84, 8.37], [-4.84, -7.88, 8.41], [-5.77, -11.35, 8.68], [-3.85, -9.16, 9.66], [-8.29, -12.12, 9.8], [-7.39, -7.76, 9.92], [-6.74, -11.92, 11.01], [-7.23, -10.07, 11.06], [-4.71, -8.21, 11.23], [-7.88, -12.44, 12.48], [-5.33, -10.61, 12.6], [-5.84, -8.78, 12.68], [-5.21, -12.91, 13.77], [-4.3, -8.57, 13.87], [-8.75, -11.53, 14.04], [-6.81, -9.36, 15.0], [-7.75, -12.83, 15.24], [-3.78, -7.39, 15.3], [-5.17, -11.29, 15.88], [-6.07, -9.92, 16.43], [-4.82, -8.76, 16.67], [-2.76, -7.17, 18.18], [-8.7, -12.48, 18.43], [-4.78, -11.11, 18.98], [-3.8, -8.54, 19.56], [-7.02, -9.57, 19.61], [-5.59, -6.57, 19.86], [-6.03, -10.87, 20.82], [-3.28, -7.37, 20.99], [-4.74, -9.49, 21.09], [-6.56, -7.16, 22.17], [-4.62, -11.79, 22.25], [-6.9, -9.96, 22.38], [-2.85, -7.74, 23.64], [-7.41, -12.33, 23.6], [-8.03, -10.52, 23.82], [-5.03, -8.08, 24.97], [-6.44, -10.24, 24.96], [-3.66, -6.75, 25.18], [-4.23, -11.03, 26.09], [-7.5, -8.07, 26.48], [-5.92, -9.14, 26.43], [-4.72, -6.44, 27.13], [-8.29, -11.75, 27.49], [-7.07, -10.54, 27.78], [-1.82, -0.24, 46.75], [-5.18, -11.01, 46.74], [-8.28, -12.09, 46.5], [-3.46, -8.83, 43.89], [-0.28, -11.05, 43.89], [-3.46, -12.09, 44.04], [-1.91, -0.21, 41.19], [-5.08, -11.06, 41.19], [-8.28, -12.1, 41.19], [-3.47, -8.82, 38.44], [-0.26, -11.06, 38.44], [-3.46, -12.1, 38.44], [-1.91, -0.21, 35.69], [-5.08, -11.06, 35.69], [-8.28, -12.1, 35.69], [-3.47, -8.85, 32.95], [-0.31, -10.96, 32.98], [-3.44, -12.14, 32.96], [-1.62, -0.01, 29.79], [-5.42, -10.96, 30.36], [-8.3, -12.16, 30.56], [-5.01, -4.55, 46.75], [-8.44, -2.39, 46.74], [-1.91, -3.48, 46.5], [-6.72, -0.21, 43.89], [-3.54, -2.44, 43.89], [-6.72, -3.48, 44.04], [-5.1, -4.51, 41.19], [-8.34, -2.44, 41.19], [-1.9, -3.48, 41.19], [-6.73, -0.21, 38.44], [-3.52, -2.44, 38.44], [-6.72, -3.48, 38.44], [-5.1, -4.51, 35.69], [-8.34, -2.44, 35.69], [-1.9, -3.48, 35.69], [-6.69, -0.21, 33.07], [-3.45, -2.36, 32.92], [-6.66, -3.46, 32.94], [-4.75, -4.79, 30.62], [-7.75, -2.27, 29.91], [-1.81, -3.32, 29.94], [-8.2, -8.86, 46.75], [-1.99, -6.7, 46.74], [-5.1, -7.78, 46.5], [-0.27, -4.52, 43.89], [-6.73, -6.75, 43.89], [-0.27, -7.78, 44.04], [-8.29, -8.82, 41.19], [-1.89, -6.75, 41.19], [-5.09, -7.79, 41.19], [-0.28, -4.51, 38.44], [-6.71, -6.75, 38.44], [-0.27, -7.79, 38.44], [-8.29, -8.82, 35.69], [-1.89, -6.75, 35.69], [-5.09, -7.79, 35.69], [-0.2, -4.56, 32.68], [-6.91, -6.76, 33.12], [-0.38, -7.72, 32.96], [-8.37, -8.57, 29.61], [-2.81, -7.68, 29.06], [-5.47, -7.82, 30.58]], "relaxed_positions_A": [[-5.4, -5.48, 7.01], [-4.16, -4.33, 7.28], [-5.05, -2.97, 7.84], [-4.06, -0.38, 8.37], [-2.46, -1.42, 8.41], [-3.39, -4.89, 8.68], [-1.47, -2.7, 9.66], [-5.91, -5.66, 9.8], [-5.01, -1.3, 9.92], [-4.37, -5.46, 11.01], [-4.86, -3.61, 11.06], [-2.33, -1.75, 11.23], [-5.5, -5.98, 12.48], [-2.96, -4.15, 12.6], [-3.46, -2.32, 12.68], [-2.84, -6.44, 13.77], [-1.92, -2.11, 13.87], [-6.37, -5.07, 14.04], [-4.43, -2.9, 15.0], [-5.38, -6.37, 15.24], [-1.41, -0.93, 15.3], [-2.8, -4.83, 15.88], [-3.7, -3.46, 16.43], [-2.45, -2.3, 16.67], [-0.38, -0.71, 18.18], [-6.33, -6.02, 18.43], [-2.41, -4.64, 18.98], [-1.42, -2.08, 19.56], [-4.65, -3.1, 19.61], [-3.22, -0.11, 19.86], [-3.65, -4.4, 20.82], [-0.91, -0.91, 20.99], [-2.37, -3.03, 21.09], [-4.19, -0.69, 22.17], [-2.25, -5.32, 22.25], [-4.52, -3.5, 22.38], [-0.52, -1.22, 23.65], [-4.98, -5.87, 23.69], [-5.6, -4.09, 23.86], [-2.64, -1.76, 25.05], [-4.07, -3.87, 25.12], [-1.4, -0.31, 25.2], [-1.97, -4.3, 26.76], [-5.29, -1.63, 26.32], [-3.67, -2.63, 26.53], [-2.62, -0.05, 27.12], [-5.97, -5.35, 27.47], [-5.09, -3.97, 27.96], [-2.95, -11.94, 7.01], [-1.72, -10.79, 7.28], [-2.6, -9.43, 7.84], [-1.61, -6.84, 8.37], [-0.02, -7.88, 8.41], [-0.95, -11.35, 8.68], [-8.67, -9.16, 9.66], [-3.47, -12.12, 9.8], [-2.57, -7.76, 9.92], [-1.92, -11.92, 11.01], [-2.41, -10.07, 11.06], [-9.53, -8.21, 11.23], [-3.06, -12.44, 12.48], [-0.51, -10.61, 12.6], [-1.02, -8.78, 12.68], [-0.39, -12.91, 13.77], [-9.12, -8.57, 13.87], [-3.93, -11.53, 14.04], [-1.99, -9.36, 15.0], [-2.93, -12.83, 15.24], [-8.6, -7.39, 15.3], [-0.35, -11.29, 15.88], [-1.25, -9.92, 16.43], [-0.0, -8.76, 16.67], [-7.58, -7.17, 18.18], [-3.88, -12.48, 18.43], [0.04, -11.11, 18.98], [-8.62, -8.54, 19.56], [-2.2, -9.57, 19.61], [-0.77, -6.57, 19.86], [-1.21, -10.87, 20.82], [-8.1, -7.37, 20.99], [-9.56, -9.49, 21.09], [-1.74, -7.16, 22.17], [-9.44, -11.79, 22.25], [-2.08, -9.96, 22.38], [-7.61, -7.61, 23.7], [-2.71, -12.4, 23.76], [-3.19, -10.52, 23.83], [-0.08, -8.39, 24.76], [-1.67, -10.38, 25.0], [-8.64, -6.86, 25.35], [-8.73, -11.35, 25.84], [-2.76, -8.23, 26.33], [-1.03, -9.03, 26.33], [-0.3, -7.19, 26.9], [-3.75, -11.8, 27.55], [-2.87, -10.61, 28.34], [-0.58, -5.48, 7.01], [-8.98, -4.33, 7.28], [-0.23, -2.97, 7.84], [-8.88, -0.38, 8.37], [-7.28, -1.42, 8.41], [-8.21, -4.89, 8.68], [-6.29, -2.7, 9.66], [-1.09, -5.66, 9.8], [-0.19, -1.3, 9.92], [-9.19, -5.46, 11.01], [-0.04, -3.61, 11.06], [-7.15, -1.75, 11.23], [-0.68, -5.98, 12.48], [-7.78, -4.15, 12.6], [-8.28, -2.32, 12.68], [-7.66, -6.44, 13.77], [-6.74, -2.11, 13.87], [-1.55, -5.07, 14.04], [-9.25, -2.9, 15.0], [-0.56, -6.37, 15.24], [-6.23, -0.93, 15.3], [-7.62, -4.83, 15.88], [-8.52, -3.46, 16.43], [-7.27, -2.3, 16.67], [-5.2, -0.71, 18.18], [-1.51, -6.02, 18.43], [-7.23, -4.64, 18.98], [-6.24, -2.08, 19.56], [-9.47, -3.1, 19.61], [-8.04, -0.11, 19.86], [-8.47, -4.4, 20.82], [-5.73, -0.91, 20.99], [-7.19, -3.03, 21.09], [-9.01, -0.69, 22.17], [-7.07, -5.32, 22.25], [-9.34, -3.5, 22.38], [-5.29, -1.23, 23.66], [-0.46, -5.91, 23.86], [-0.89, -4.07, 23.76], [-7.58, -1.66, 24.83], [-9.05, -3.85, 25.04], [-6.24, -0.32, 25.13], [-6.56, -4.89, 25.94], [-0.33, -1.58, 26.48], [-8.42, -2.63, 26.35], [-7.41, -0.24, 27.22], [-1.16, -4.64, 28.21], [-9.21, -4.07, 27.92], [-7.77, -11.94, 7.01], [-6.54, -10.79, 7.28], [-7.42, -9.43, 7.84], [-6.43, -6.84, 8.37], [-4.84, -7.88, 8.41], [-5.77, -11.35, 8.68], [-3.85, -9.16, 9.66], [-8.29, -12.12, 9.8], [-7.39, -7.76, 9.92], [-6.74, -11.92, 11.01], [-7.23, -10.07, 11.06], [-4.71, -8.21, 11.23], [-7.88, -12.44, 12.48], [-5.33, -10.61, 12.6], [-5.84, -8.78, 12.68], [-5.21, -12.91, 13.77], [-4.3, -8.57, 13.87], [-8.75, -11.53, 14.04], [-6.81, -9.36, 15.0], [-7.75, -12.83, 15.24], [-3.78, -7.39, 15.3], [-5.17, -11.29, 15.88], [-6.07, -9.92, 16.43], [-4.82, -8.76, 16.67], [-2.76, -7.17, 18.18], [-8.7, -12.48, 18.43], [-4.78, -11.11, 18.98], [-3.8, -8.54, 19.56], [-7.02, -9.57, 19.61], [-5.59, -6.57, 19.86], [-6.03, -10.87, 20.82], [-3.28, -7.37, 20.99], [-4.74, -9.49, 21.09], [-6.56, -7.16, 22.17], [-4.62, -11.79, 22.25], [-6.9, -9.96, 22.38], [-2.85, -7.74, 23.62], [-7.39, -12.35, 23.57], [-8.01, -10.55, 23.84], [-5.01, -8.1, 24.96], [-6.4, -10.24, 24.93], [-3.66, -6.78, 25.18], [-4.2, -11.12, 26.05], [-7.47, -8.09, 26.48], [-5.9, -9.17, 26.41], [-4.71, -6.47, 27.09], [-8.27, -11.74, 27.51], [-7.02, -10.56, 27.74], [-1.88, -0.09, 46.62], [-5.24, -10.86, 46.61], [-8.35, -11.94, 46.37], [-3.52, -8.67, 43.76], [-0.34, -10.9, 43.76], [-3.52, -11.94, 43.91], [-1.97, -0.06, 41.06], [-5.14, -10.91, 41.06], [-8.34, -11.94, 41.06], [-3.53, -8.67, 38.31], [-0.32, -10.91, 38.31], [-3.52, -11.94, 38.31], [-1.97, -0.06, 35.56], [-5.14, -10.91, 35.56], [-8.34, -11.94, 35.56], [-3.58, -8.68, 32.85], [-0.32, -10.82, 32.84], [-3.46, -12.0, 32.8], [-1.68, 0.12, 29.9], [-5.37, -10.82, 30.26], [-8.27, -12.04, 30.4], [-5.07, -4.4, 46.62], [-8.5, -2.24, 46.61], [-1.97, -3.32, 46.37], [-6.78, -0.06, 43.76], [-3.6, -2.29, 43.76], [-6.78, -3.33, 43.91], [-5.16, -4.36, 41.06], [-8.4, -2.29, 41.06], [-1.96, -3.33, 41.06], [-6.79, -0.06, 38.31], [-3.58, -2.29, 38.31], [-6.78, -3.33, 38.31], [-5.16, -4.36, 35.56], [-8.4, -2.29, 35.56], [-1.96, -3.33, 35.56], [-6.74, -0.09, 32.97], [-3.51, -2.22, 32.86], [-6.69, -3.33, 32.81], [-4.68, -4.72, 30.65], [-7.6, -2.16, 29.74], [-1.84, -3.2, 29.77], [-8.26, -8.71, 46.62], [-2.05, -6.55, 46.61], [-5.16, -7.63, 46.37], [-0.33, -4.37, 43.76], [-6.79, -6.59, 43.76], [-0.33, -7.63, 43.91], [-8.35, -8.67, 41.06], [-1.95, -6.6, 41.06], [-5.15, -7.64, 41.06], [-0.34, -4.36, 38.31], [-6.77, -6.6, 38.31], [-0.33, -7.64, 38.31], [-8.35, -8.67, 35.56], [-1.95, -6.6, 35.56], [-5.15, -7.64, 35.56], [-0.26, -4.38, 32.61], [-7.0, -6.65, 32.96], [-0.49, -7.58, 32.7], [-8.44, -8.49, 29.54], [-2.75, -7.81, 29.13], [-5.53, -7.68, 30.4]], "largest_force_eV_per_A": 0.073}, "notes_on_the_results": {"warnings": ["The joined cell has rearranged, moving an atom of Rb in Rb₂S by 1.7 Å, and another search could end elsewhere.", "The crystals have begun to react or mix, and the values include that. These atoms have lost at least half of their shortest bonds to their own crystal, and are bonded to the other: 1 O of Te₃SeO₈ (from Se to Rb)."]}, "run_times": ["structure search with the learned potential PET-MAD and D3 (255 atoms): 1,228 s on 16 vCPUs (AMD EPYC).", "r²SCAN+rVV10 potentials and edges of a bulk crystal in our DFT code, 2 runs (3 to 24 atoms): 4 to 10 s each on 16 vCPUs (AMD EPYC).", "HSE06 band edges of a bulk crystal in our DFT code, 2 runs (3 to 24 atoms): 5 to 25 s each on 16 vCPUs (AMD EPYC).", "r²SCAN+rVV10 relaxation of a slab in our DFT code, 3 runs (63 to 255 atoms): 41 to 1,567 s each on 16 vCPUs (AMD EPYC).", "r²SCAN+rVV10 single point of a slab in our DFT code, 3 runs (63 to 255 atoms): 23 to 263 s each on 16 vCPUs (AMD EPYC, Intel Xeon)."]}